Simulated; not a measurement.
{"series": "Adsorption of the chlorosilanes on β-Si₃N₄(0001) with 6.0 Si–H and 6.0 NH per nm²", "what_changes": "the number of Cl", "about": "These values are gathered from the members' own records, and the series may have further members that aren't given here. A pair of members is compared in the methods that have both. The methods disagree on it if two put it in opposite orders, each by more than any stated margin, and it's otherwise too close to tell if one is within that margin. Signs are counted likewise. A percentage is null where the mean size is within the margin. Agreement between methods doesn't show that they're right.", "quantities": [{"quantity": "adsorption energy, in eV", "methods_and_checks": ["Plane-wave PAW DFT, with one adsorbate in a periodic slab's cell. A learned potential proposed the poses, r²SCAN+rVV10 relaxed the best, and the other functionals took its lowest structure, which they relaxed again on metals and left as it was elsewhere, so another form may be lower in them. Each value is for the lowest structure found in which the adsorbate stays whole, counted from the clean slab and the free adsorbate, and is negative for binding. A member that reacted in every start, or in effect in its lowest structure, is missing. Reactions weren't searched for and no barrier was calculated, so a member with no remark on a lower product may be only metastable too. Members can also differ in their cell, as each one's coverage shows, and unlike surfaces in their slab's thickness and in how fully they're ended."], "members": [{"member": "SiH4", "note": "0.7 per nm²; no bond to the surface; its class is unchecked against measurements", "r²SCAN+rVV10": -0.22, "rev-vdW-DF2": -0.21, "RPBE-D3": -0.25, "HSE06-D3": -0.31, "ωB97M-V": -0.27}, {"member": "SiH2Cl2", "note": "0.7 per nm²; no bond to the surface; its class is unchecked against measurements", "r²SCAN+rVV10": -0.41, "rev-vdW-DF2": -0.37, "RPBE-D3": -0.42, "HSE06-D3": -0.54, "ωB97M-V": -0.49}, {"member": "SiCl4", "note": "0.7 per nm²; no bond to the surface; its class is unchecked against measurements", "r²SCAN+rVV10": -0.38, "rev-vdW-DF2": -0.35, "RPBE-D3": -0.43, "HSE06-D3": -0.53, "ωB97M-V": -0.45}], "agreement": {"margin": 0.05, "all methods": {"on_each_member's_sign": {"agree": 3, "disagree": 0}, "on_each_pair's_order": {"agree": 2, "disagree": 0, "too_close_to_tell": 1}}, "rev-vdW-DF2 against r²SCAN+rVV10": {"on_each_member's_sign": {"agree": 3, "disagree": 0}, "on_each_pair's_order": {"agree": 2, "disagree": 0, "too_close_to_tell": 1}, "mean_difference": 0.0267, "mean_absolute_difference_as_percent_of_the_mean_size": 7.9, "mean_absolute_difference_in_changes_between_members_as_percent_of_their_mean_size": 15.8}, "RPBE-D3 against r²SCAN+rVV10": {"on_each_member's_sign": {"agree": 3, "disagree": 0}, "on_each_pair's_order": {"agree": 2, "disagree": 0, "too_close_to_tell": 1}, "mean_difference": -0.03, "mean_absolute_difference_as_percent_of_the_mean_size": 8.9, "mean_absolute_difference_in_changes_between_members_as_percent_of_their_mean_size": 21.1}, "HSE06-D3 against r²SCAN+rVV10": {"on_each_member's_sign": {"agree": 3, "disagree": 0}, "on_each_pair's_order": {"agree": 2, "disagree": 0, "too_close_to_tell": 1}, "mean_difference": -0.123, "mean_absolute_difference_as_percent_of_the_mean_size": 36.6, "mean_absolute_difference_in_changes_between_members_as_percent_of_their_mean_size": 31.6}, "ωB97M-V against r²SCAN+rVV10": {"on_each_member's_sign": {"agree": 3, "disagree": 0}, "on_each_pair's_order": {"agree": 2, "disagree": 0, "too_close_to_tell": 1}, "mean_difference": -0.0667, "mean_absolute_difference_as_percent_of_the_mean_size": 19.8, "mean_absolute_difference_in_changes_between_members_as_percent_of_their_mean_size": 15.8}}}]}